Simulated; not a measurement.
{"subject": "Diffusion of Br along the Σ11 (113)[1-10] symmetric tilt boundary of Rh (fcc)", "series": ["Solutes and the host's own atoms diffusing along the Σ11 (113)[1-10] symmetric tilt boundary of Rh (fcc), in which the moving element changes", "Diffusion of Br along grain boundaries of Rh (fcc), in which the boundary changes", "Diffusion of Br along the Σ11 (113)[1-10] symmetric tilt boundary of metals, in which the host changes"], "method": "Plane-wave PAW r²SCAN, at a cutoff of 450 eV, with no spin–orbit coupling, zero-point energy, tunnelling or entropy. The periodic cell has 168 sites and one defect, 8.9 Å from its images. Its size is fixed, as are the atoms at its second boundary, 13.9 Å away. The perfect crystal's cell has 108 sites, and meshes that are about as dense. A learned potential proposed the defect's forms and the hops between them, some of several atoms at once, within about 4.5 Å of the boundary. An optimiser of ours then relaxed on r²SCAN's forces the forms that might be lowest, and the forms and saddles of the lowest routes, aiming at 0.03 eV/Å, on 5 k-points and with a Gaussian smearing of 0.25 eV. Those runs had no spin. It passed by those of the host's hops that the potential, corrected by the case's DFT results, put about 0.3 eV or more under their route's top. Hops in which atoms pass from site to site in a ring round the cell were left out. Each relaxed hop was traced from end to end, in steps that move no atom by more than about 1 Å, so a short one may have no points but its ends and its top. No frequencies were calculated. Each energy is a single point on 24 k-points, with a search for lower electronic states, extrapolated from a smearing of 0.15 eV. There the program solves a few k-points and interpolates to the rest, and the search's trials take a coarser mesh. The other methods are such single points on r²SCAN's deciding structures, on 24 k-points, scaled to their own volume of Rh: PBEsol (360 eV, lengths × 0.9943) and RPBE (360 eV, lengths × 1.0142). Lengths, charges and moments are r²SCAN's. A route is a chain of hops that carries Br on without end, at least partly along the named direction, and its migration barrier is its highest point over that defect's lowest form. A guest and its vacancy or extra atom travel together, within about half the cell's width, so routes on which they part are left out. Each activation energy counts from the lowest state in its own cell, so where the boundary binds the mover it can have a higher one than the crystal and still carry more. An activation energy adds the cost of forming that defect from the lowest state of Br in the same cell, with the host's atoms taken from or given to the perfect crystal.", "known_errors": "In random cases without a gap, a second search, twice as hard and on another potential, changed the easiest direction's value by 0.03 eV on average (2% of the mean value), and by over 0.1 eV in 4 of 32, and the other direction's by 0.02 eV on average (1% of the mean value), and by over 0.1 eV in 3 of 32. In tests, mostly of metals' grain boundaries, a new search in a cell of about twice the area changed the easiest direction's value by 0.15 eV on average (8% of the mean value), and by over 0.1 eV in 7 of 12, and the other direction's by 0.13 eV on average (6% of the mean value), and by over 0.1 eV in 3 of 11. One ordered boundary or interface at 0 K isn't a real one, which is more disordered and has many routes.", "lab_check": "This sort missed its lab check, of activation energies in metals. Differences between guests in one metal were off by 0.41 eV, or 148% of their measured size. Differences between metals' self-diffusion were off by 0.50 eV, or 54% of their measured size. Most guests' measurements are of the triple product, which includes segregation, and were compared with the route's top over the guest in the perfect crystal. The median of three of our higher-energy boundaries stood for a polycrystal. Each was taken in its easiest direction, though a real polycrystal needs the harder ones too.", "clean_boundary": {"method": "r²SCAN", "crystal": "fcc", "sigma": 11, "disorientation_deg": 50.48, "energy_J_m2": 0.515, "excess_volume_A": 0.12, "work_of_separation_J_m2": 4.86, "roomiest_hole_radius_A": 2.05, "roomiest_hole_radius_in_the_bulk_A": 1.9, "repeat_in_coincidence_cells": 1, "found_by": "A search of 3,020 trials on interatomic potentials, ranked by the learned PET-MAD, varied the grains' slide, the boundary's number of atoms and its repeat, at the crystal's composition. r²SCAN relaxed the lowest candidates, and this is the lowest of those that ended soundly, or the simplest that ties with it."}, "in_the_perfect_crystal": [{"defect": "Br on a site", "searched": {"PET-MAD": {"starts": 5, "forms": 1}, "r²SCAN": {"forms": 1}}, "forms": [{"form": "A", "Br": {"neighbours_A": {"Rh": [2.59, 2.6, 2.62, 2.63, 2.72, 2.74, 2.77, 2.78, 2.87, 2.88, 2.9, 2.91]}, "next_atom_beyond_those_A": 3.59, "Voronoi_volume_A3": 14.6, "from_the_nearest_Rh_site_A": 0.21, "Bader_charge_e": -0.16}, "over_the_lowest_form_eV": {"r²SCAN": 0.0}}], "lowest_form_over_the_lowest_state_of_Br_here_eV": {"r²SCAN": 0.0, "PBEsol": 0.0, "RPBE": 0.0}}, {"defect": "Br in place of Rh, with one Rh vacancy", "searched": {"PET-MAD": {"starts": 20, "forms": 5, "paths": 10}, "r²SCAN": {"forms": 2, "paths": 2, "further_tops_looked_at": 1}}, "forms": [{"form": "A", "Br": {"neighbours_A": {"Rh": [2.46, 2.46, 2.46, 2.47]}, "next_atom_beyond_those_A": 2.85, "Voronoi_volume_A3": 17.0, "from_the_nearest_Rh_site_A": 0.76, "Bader_charge_e": -0.17}, "emptiest_Rh_site_before_it_was_emptied": {"neighbours_A": {"Rh": [2.69, 2.69, 2.69, 2.69, 2.69, 2.69, 2.69, 2.69, 2.69, 2.69, 2.69, 2.69]}, "next_atom_beyond_those_A": 3.8, "Voronoi_volume_A3": 13.7}, "nearest_atom_to_that_site_now_A": 1.93, "Br_to_that_A": 1.93, "over_the_lowest_form_eV": {"r²SCAN": 0.0}}, {"form": "B", "Br": {"neighbours_A": {"Rh": [2.57, 2.57, 2.6, 2.61, 2.75, 2.75, 2.76, 2.76, 2.93, 2.94, 2.94, 2.94]}, "next_atom_beyond_those_A": 3.53, "Voronoi_volume_A3": 14.7, "from_the_nearest_Rh_site_A": 0.28, "Bader_charge_e": -0.17}, "emptiest_Rh_site_before_it_was_emptied": {"neighbours_A": {"Rh": [2.69, 2.69, 2.69, 2.69, 2.69, 2.69, 2.69, 2.69, 2.69, 2.69, 2.69, 2.69]}, "next_atom_beyond_those_A": 3.8, "Voronoi_volume_A3": 13.7}, "nearest_atom_to_that_site_now_A": 2.58, "Br_to_that_A": 4.43, "over_the_lowest_form_eV": {"r²SCAN": 1.02}}], "lowest_form_over_the_lowest_state_of_Br_here_eV": {"r²SCAN": 0.7, "PBEsol": 1.06, "RPBE": 0.72}, "main_hops": [{"hop": 1, "between_forms": ["A", "A"], "atoms_that_move_A": [["Br", 1.16]], "Br_at_the_top": {"neighbours_A": {"Rh": [2.42, 2.42, 2.42, 2.42]}, "next_atom_beyond_those_A": 3.04, "Voronoi_volume_A3": 17.6, "Bader_charge_e": -0.19}, "top_over_its_two_ends_eV": {"r²SCAN": [0.11, 0.11]}, "top_over_the_lowest_form_eV": {"r²SCAN": 0.11}}, {"hop": 2, "between_forms": ["A", "B"], "atoms_that_move_A": [["Rh", 2.56]], "Rh_at_the_top": {"neighbours_A": {"Rh": [2.43, 2.46, 2.48, 2.51, 2.78, 2.89, 2.97, 3.06], "Br": [2.99]}, "next_atom_beyond_those_A": 3.4, "Voronoi_volume_A3": 16.8, "Bader_charge_e": 0.08}, "top_over_its_two_ends_eV": {"r²SCAN": [2.19, 1.17]}, "top_over_the_lowest_form_eV": {"r²SCAN": 2.19}}], "lowest_route_in_any_direction": {"hops_in_a_repeat": 7, "repeat_A": 2.69, "highest_hop": 2, "migration_barrier_eV": {"r²SCAN": 2.19, "PBEsol": 2.26, "RPBE": 2.0}}}, {"defect": "Br as an interstitial, or on a site beside an interstitial Rh atom", "not_calculated": "The learned potential put this defect's forms, and any routes that it found, over 1 eV above another's."}], "at_the_boundary": [{"defect": "Br on a site", "searched": {"PET-MAD": {"starts": 20, "forms": 4}, "r²SCAN": {"forms": 2}}, "forms": [{"form": "A", "Br": {"height_A": 1.16, "neighbours_A": {"Rh": [2.46, 2.57, 2.57, 2.58, 2.74, 2.77, 2.84, 2.86, 2.95, 2.98, 3.0]}, "next_atom_beyond_those_A": 3.63, "Voronoi_volume_A3": 15.1, "from_the_nearest_Rh_site_A": 0.3, "Bader_charge_e": -0.18}, "over_the_lowest_form_eV": {"r²SCAN": 0.0}}], "lowest_form_over_the_lowest_state_of_Br_here_eV": {"r²SCAN": 0.0, "PBEsol": 0.0, "RPBE": 0.0}}, {"defect": "Br in place of Rh, with one Rh vacancy", "searched": {"PET-MAD": {"starts": 103, "forms": 71, "paths": 284}, "r²SCAN": {"forms": 11, "paths": 11, "further_tops_looked_at": 1}}, "forms": [{"form": "A", "Br": {"height_A": 0.0, "neighbours_A": {"Rh": [2.51, 2.52, 2.52]}, "next_atom_beyond_those_A": 2.97, "Voronoi_volume_A3": 18.7, "from_the_nearest_Rh_site_A": 1.26, "Bader_charge_e": -0.2}, "emptiest_Rh_site_before_it_was_emptied": {"height_A": 1.27, "neighbours_A": {"Rh": [2.53, 2.65, 2.65, 2.65, 2.65, 2.66, 2.69, 2.69, 2.74, 2.74, 2.74]}, "next_atom_beyond_those_A": 3.69, "Voronoi_volume_A3": 14.1}, "nearest_atom_to_that_site_now_A": 1.27, "Br_to_that_A": 1.27, "over_the_lowest_form_eV": {"r²SCAN": 0.0}}, {"form": "B", "Br": {"height_A": 0.36, "neighbours_A": {"Rh": [2.44, 2.46, 2.49, 2.54]}, "next_atom_beyond_those_A": 2.83, "Voronoi_volume_A3": 17.4, "from_the_nearest_Rh_site_A": 0.77, "Bader_charge_e": -0.2}, "emptiest_Rh_site_before_it_was_emptied": {"height_A": 1.27, "neighbours_A": {"Rh": [2.53, 2.65, 2.65, 2.65, 2.65, 2.66, 2.69, 2.69, 2.74, 2.74, 2.74]}, "next_atom_beyond_those_A": 3.69, "Voronoi_volume_A3": 14.1}, "nearest_atom_to_that_site_now_A": 1.98, "Br_to_that_A": 1.98, "over_the_lowest_form_eV": {"r²SCAN": 0.55}}, {"form": "C", "Br": {"height_A": 0.0, "neighbours_A": {"Rh": [2.5, 2.51, 2.58, 2.58, 2.84, 2.85]}, "next_atom_beyond_those_A": 3.2, "Voronoi_volume_A3": 18.2, "from_the_nearest_Rh_site_A": 0.78, "Bader_charge_e": -0.22}, "emptiest_Rh_site_before_it_was_emptied": {"height_A": 0.0, "neighbours_A": {"Rh": [2.69, 2.69, 2.72, 2.72, 2.72, 2.72, 2.74, 2.74, 2.74, 2.74, 2.74, 2.74]}, "next_atom_beyond_those_A": 3.84, "Voronoi_volume_A3": 14.5}, "nearest_atom_to_that_site_now_A": 1.91, "Br_to_that_A": 1.91, "over_the_lowest_form_eV": {"r²SCAN": 0.81}}, {"form": "D", "Br": {"height_A": 1.1, "neighbours_A": {"Rh": [2.42, 2.5, 2.52, 2.59, 2.74, 2.78, 2.81, 2.94, 3.02, 3.02, 3.05]}, "next_atom_beyond_those_A": 3.48, "Voronoi_volume_A3": 15.1, "from_the_nearest_Rh_site_A": 0.39, "Bader_charge_e": -0.18}, "emptiest_Rh_site_before_it_was_emptied": {"height_A": 1.27, "neighbours_A": {"Rh": [2.53, 2.65, 2.65, 2.65, 2.65, 2.66, 2.69, 2.69, 2.74, 2.74, 2.74]}, "next_atom_beyond_those_A": 3.69, "Voronoi_volume_A3": 14.1}, "nearest_atom_to_that_site_now_A": 2.37, "Br_to_that_A": 3.38, "over_the_lowest_form_eV": {"r²SCAN": 1.11}}], "lowest_form_over_the_lowest_state_of_Br_here_eV": {"r²SCAN": 0.39, "PBEsol": 0.68, "RPBE": 0.4}, "main_hops": [{"hop": 1, "between_forms": ["A", "D"], "atoms_that_move_A": [["Rh", 2.67], ["Br", 1.15]], "Br_at_the_top": {"height_A": 0.96, "neighbours_A": {"Rh": [2.42, 2.49, 2.58, 2.64, 2.66, 2.83, 2.91, 2.91, 3.03, 3.05]}, "next_atom_beyond_those_A": 3.09, "Voronoi_volume_A3": 15.3, "Bader_charge_e": -0.17}, "top_over_its_two_ends_eV": {"r²SCAN": [1.82, 0.7]}, "top_over_the_lowest_form_eV": {"r²SCAN": 1.82}}, {"hop": 2, "between_forms": ["C", "B"], "atoms_that_move_A": [["Rh", 2.91], ["Br", 1.69]], "Br_at_the_top": {"height_A": 0.1, "neighbours_A": {"Rh": [2.53, 2.56, 2.59, 2.64, 2.76, 2.86, 2.89, 2.9, 2.93, 3.01, 3.05]}, "next_atom_beyond_those_A": 3.54, "Voronoi_volume_A3": 16.1, "Bader_charge_e": -0.22}, "top_over_its_two_ends_eV": {"r²SCAN": [1.66, 1.91]}, "top_over_the_lowest_form_eV": {"r²SCAN": 2.47}}], "lowest_route_along_[1-10]": {"hops_in_a_repeat": 4, "repeat_A": {"[1-10]": 2.69, "[33-2]": 0.0}, "highest_hop": 1, "migration_barrier_eV": {"r²SCAN": 1.82, "PBEsol": 1.78, "RPBE": 1.65}}, "lowest_route_along_[33-2]": {"hops_in_a_repeat": 9, "repeat_A": {"[1-10]": 4.03, "[33-2]": 4.46}, "highest_hop": 2, "migration_barrier_eV": {"r²SCAN": 2.47, "PBEsol": 2.58, "RPBE": 2.26}}}, {"defect": "Br as an interstitial, or on a site beside an interstitial Rh atom", "searched": {"PET-MAD": {"starts": 113, "forms": 28, "paths": 431}, "r²SCAN": {"forms": 4, "paths": 5, "further_tops_looked_at": 5}}, "forms": [{"form": "A", "Br": {"height_A": 0.01, "neighbours_A": {"Rh": [2.28, 2.28, 2.31, 2.31, 2.31, 2.31, 2.66, 2.68]}, "next_atom_beyond_those_A": 3.08, "Voronoi_volume_A3": 11.1, "from_the_nearest_Rh_site_A": 1.96, "Bader_charge_e": -0.13}, "over_the_lowest_form_eV": {"r²SCAN": 0.0}}, {"form": "B", "Br": {"height_A": 0.0, "neighbours_A": {"Rh": [2.27, 2.33, 2.35, 2.35]}, "next_atom_beyond_those_A": 2.67, "Voronoi_volume_A3": 13.8, "from_the_nearest_Rh_site_A": 0.78, "Bader_charge_e": -0.16}, "Rh_atom_farthest_off_a_site": {"height_A": 0.0, "neighbours_A": {"Br": [2.27], "Rh": [2.31, 2.42, 2.42, 2.54, 2.54, 2.56, 2.57]}, "next_atom_beyond_those_A": 3.33, "Voronoi_volume_A3": 12.3, "from_the_nearest_Rh_site_A": 1.5}, "Br_to_that_A": 2.27, "host_atoms_well_off_their_sites": 1, "over_the_lowest_form_eV": {"r²SCAN": 0.44}}, {"form": "C", "Br": {"height_A": 0.0, "neighbours_A": {"Rh": [2.2, 2.24, 2.24, 2.24, 2.24]}, "next_atom_beyond_those_A": 3.15, "Voronoi_volume_A3": 12.7, "from_the_nearest_Rh_site_A": 1.57, "Bader_charge_e": -0.03}, "over_the_lowest_form_eV": {"r²SCAN": 0.73}}, {"form": "D", "Br": {"height_A": 0.0, "neighbours_A": {"Rh": [2.37, 2.41, 2.47, 2.47, 2.63, 2.64]}, "next_atom_beyond_those_A": 3.01, "Voronoi_volume_A3": 14.4, "from_the_nearest_Rh_site_A": 0.6, "Bader_charge_e": -0.14}, "Rh_atom_farthest_off_a_site": {"height_A": 0.0, "neighbours_A": {"Rh": [2.26, 2.3, 2.45, 2.46, 2.53, 2.53, 2.56, 2.56]}, "next_atom_beyond_those_A": 3.2, "Voronoi_volume_A3": 12.3, "from_the_nearest_Rh_site_A": 1.52}, "Br_to_that_A": 4.33, "host_atoms_well_off_their_sites": 2, "over_the_lowest_form_eV": {"r²SCAN": 1.0}}], "lowest_form_over_the_lowest_state_of_Br_here_eV": {"r²SCAN": 2.72, "PBEsol": 2.81, "RPBE": 2.54}, "main_hops": [{"hop": 1, "between_forms": ["C", "B"], "atoms_that_move_A": [["Br", 1.34], ["Rh", 1.18]], "Br_at_the_top": {"height_A": 0.0, "neighbours_A": {"Rh": [2.2, 2.25, 2.25, 2.28, 2.28]}, "next_atom_beyond_those_A": 3.03, "Voronoi_volume_A3": 13.0, "Bader_charge_e": -0.05}, "top_over_its_two_ends_eV": {"r²SCAN": [0.17, 0.46]}, "top_over_the_lowest_form_eV": {"r²SCAN": 0.9}}, {"hop": 2, "between_forms": ["A", "D"], "atoms_that_move_A": [["Rh", 1.73], ["Rh", 1.52], ["Br", 1.36]], "Br_at_the_top": {"height_A": 0.0, "neighbours_A": {"Rh": [2.27, 2.28, 2.37, 2.37, 2.56, 2.56, 2.7, 2.71]}, "next_atom_beyond_those_A": 3.24, "Voronoi_volume_A3": 12.6, "Bader_charge_e": -0.14}, "top_over_its_two_ends_eV": {"r²SCAN": [1.37, 0.37]}, "top_over_the_lowest_form_eV": {"r²SCAN": 1.37}}], "lowest_route_along_[1-10]": {"hops_in_a_repeat": 3, "repeat_A": {"[1-10]": 2.69, "[33-2]": 0.0}, "highest_hop": 1, "migration_barrier_eV": {"r²SCAN": 0.9, "PBEsol": 1.09, "RPBE": 0.82}}, "lowest_route_along_[33-2]": {"hops_in_a_repeat": 4, "repeat_A": {"[1-10]": 1.34, "[33-2]": 4.46}, "highest_hop": 2, "migration_barrier_eV": {"r²SCAN": 1.37, "PBEsol": 1.56, "RPBE": 1.26}}}], "result": {"in the perfect crystal": {"carried_in_r²SCAN_by": "Br in place of Rh, with one Rh vacancy", "activation_energy_eV": {"r²SCAN": 2.88, "PBEsol": 3.32, "RPBE": 2.72}}, "along [1-10]": {"carried_in_r²SCAN_by": "Br in place of Rh, with one Rh vacancy", "activation_energy_eV": {"r²SCAN": 2.21, "PBEsol": 2.46, "RPBE": 2.05}}, "along [33-2]": {"carried_in_r²SCAN_by": "Br in place of Rh, with one Rh vacancy", "activation_energy_eV": {"r²SCAN": 2.86, "PBEsol": 3.26, "RPBE": 2.65}}, "segregation_energy_eV_negative_if_bound": {"r²SCAN": -0.74, "PBEsol": -0.71, "RPBE": -0.66}, "easiest_top_over_the_lowest_state_in_the_perfect_crystal_eV": {"r²SCAN": 1.47, "PBEsol": 1.75, "RPBE": 1.39}, "easiest_direction_less_the_perfect_crystal_eV": {"r²SCAN": -0.68, "PBEsol": -0.86, "RPBE": -0.67}, "agreement": "The methods agree on the sign. In r²SCAN, PBEsol and RPBE the activation energy is lower along the boundary. They span 0.19 eV, or 22% of the largest.", "with_the_segregation_energy_counted": {"about": "That difference plus the segregation energy is the change in the activation energy of the flux of Br, while it's dilute and in equilibrium with the perfect crystal. A strongly bound one soon fills its sites, and then gains less.", "easiest_direction_less_the_perfect_crystal_eV": {"r²SCAN": -1.42, "PBEsol": -1.58, "RPBE": -1.33}, "agreement": "The methods agree on the sign. In r²SCAN, PBEsol and RPBE that flux has a lower activation energy along the boundary. They span 0.25 eV, or 16% of the largest."}, "log10_rates": {"about": "The common logarithm of (kT/h) exp(−E/kT), per second, with that activation energy as E. The prefactor is assumed, and entropies and correlation are left out, so it may be off by a few powers of ten.", "at_100_C": {"easiest direction": {"r²SCAN": -17.0, "PBEsol": -20.3, "RPBE": -14.8, "spread": 5.5}, "perfect crystal": {"r²SCAN": -26.0, "PBEsol": -31.9, "RPBE": -23.8, "spread": 8.1}}, "at_400_C": {"easiest direction": {"r²SCAN": -3.4, "PBEsol": -5.3, "RPBE": -2.2, "spread": 3.1}, "perfect crystal": {"r²SCAN": -8.4, "PBEsol": -11.7, "RPBE": -7.2, "spread": 4.5}}}}, "structures": {"of": "Br in place of Rh, with one Rh vacancy, at the boundary, relaxed in r²SCAN", "cell_A": [[9.4061, 4.4566, 0.0], [0.0, 8.9132, 0.0], [0.0, 0.0, 27.7499]], "boundary_at_z_A": 13.87, "symbols": "Rh Rh Rh Rh Rh Rh Rh Rh Rh Rh Rh Rh Rh Rh Rh Rh Rh Rh Rh Rh Rh Rh Rh Rh Rh Rh Rh Rh Rh Rh Rh Rh Rh Rh Rh Rh Rh Rh Rh Rh Rh Rh Rh Rh Rh Rh Rh Rh Rh Rh Rh Rh Rh Rh Rh Rh Rh Rh Rh Rh Rh Rh Rh Rh Rh Rh Rh Rh Rh Rh Rh Rh Rh Rh Rh Rh Rh Rh Rh Rh Rh Rh Rh Rh Rh Rh Rh Rh Rh Rh Rh Rh Rh Rh Rh Rh Rh Rh Rh Rh Rh Rh Rh Rh Rh Rh Rh Rh Rh Rh Rh Rh Rh Rh Rh Rh Rh Rh Rh Rh Rh Rh Rh Rh Rh Rh Rh Rh Rh Rh Rh Rh Rh Rh Rh Rh Rh Rh Rh Rh Rh Rh Rh Rh Rh Rh Rh Rh Rh Rh Rh Rh Rh Rh Rh Rh Rh Rh Rh Rh Rh Rh Rh Rh Rh Rh Br", "lowest_form_A": [[1.34, 3.24, 0.0], [2.69, 1.21, 1.27], [2.69, 1.21, 26.48], [2.69, 7.7, 0.0], [4.03, 5.67, 1.27], [4.03, 5.67, 26.48], [4.03, 12.15, 0.0], [5.38, 10.12, 1.27], [5.38, 10.12, 26.48], [5.38, 7.7, 0.0], [6.72, 5.67, 1.27], [6.72, 5.67, 26.48], [6.72, 12.15, 0.0], [8.06, 10.12, 1.27], [8.06, 10.12, 26.48], [8.06, 7.7, 0.0], [9.41, 5.67, 1.27], [9.41, 5.67, 26.48], [9.41, 12.15, 0.0], [10.75, 10.12, 1.27], [10.75, 10.12, 26.48], [2.69, 3.65, 2.33], [1.34, 1.63, 3.51], [1.34, 4.05, 4.65], [2.68, 2.03, 5.79], [1.34, 0.0, 6.94], [1.34, 2.44, 8.09], [2.68, 0.42, 9.23], [2.67, 2.84, 10.38], [1.34, 0.82, 11.54], [2.72, 1.14, 13.88], [1.34, 0.82, 16.21], [2.67, 2.84, 17.36], [2.68, 0.42, 18.52], [1.34, 2.44, 19.66], [1.34, 0.0, 20.81], [2.68, 2.03, 21.96], [1.34, 4.05, 23.1], [1.34, 1.63, 24.24], [2.69, 3.65, 25.42], [4.03, 8.11, 2.33], [2.69, 6.08, 3.51], [2.69, 8.51, 4.64], [4.03, 6.48, 5.79], [2.68, 4.46, 6.94], [2.69, 6.89, 8.09], [4.03, 4.86, 9.24], [4.03, 7.29, 10.36], [2.68, 5.27, 11.54], [2.71, 7.71, 12.6], [4.02, 5.66, 13.87], [2.71, 7.71, 15.15], [2.68, 5.27, 16.21], [4.03, 7.29, 17.39], [4.03, 4.86, 18.51], [2.69, 6.89, 19.66], [2.68, 4.46, 20.81], [4.03, 6.48, 21.96], [2.69, 8.51, 23.1], [2.69, 6.08, 24.24], [4.03, 8.1, 25.42], [5.37, 12.56, 2.33], [4.03, 10.54, 3.51], [4.03, 12.97, 4.65], [5.37, 10.94, 5.8], [4.03, 8.92, 6.94], [4.03, 11.35, 8.08], [5.37, 9.31, 9.23], [5.37, 11.75, 10.36], [4.02, 9.74, 11.53], [4.03, 12.17, 12.6], [5.38, 10.12, 13.87], [4.03, 12.17, 15.15], [4.02, 9.74, 16.22], [5.37, 11.75, 17.39], [5.37, 9.31, 18.52], [4.03, 11.35, 19.66], [4.03, 8.92, 20.81], [5.37, 10.94, 21.95], [4.03, 12.97, 23.1], [4.03, 10.54, 24.24], [5.37, 12.56, 25.42], [6.72, 8.11, 2.33], [5.38, 6.08, 3.51], [5.37, 8.51, 4.65], [6.72, 6.49, 5.8], [5.38, 4.46, 6.94], [5.38, 6.89, 8.08], [6.72, 4.86, 9.23], [6.72, 7.29, 10.36], [5.37, 5.27, 11.55], [5.38, 7.72, 12.61], [6.71, 5.67, 13.87], [5.38, 7.72, 15.14], [5.37, 5.28, 16.2], [6.72, 7.29, 17.39], [6.72, 4.86, 18.52], [5.37, 6.89, 19.67], [5.37, 4.46, 20.81], [6.72, 6.48, 21.95], [5.37, 8.51, 23.1], [5.38, 6.09, 24.24], [6.72, 8.11, 25.42], [8.06, 12.56, 2.33], [6.72, 10.54, 3.51], [6.72, 12.97, 4.65], [8.06, 10.94, 5.79], [6.72, 8.92, 6.94], [6.72, 11.35, 8.08], [8.06, 9.32, 9.24], [8.06, 11.75, 10.36], [6.72, 9.73, 11.55], [6.71, 12.17, 12.61], [8.07, 10.12, 13.87], [6.71, 12.17, 15.14], [6.72, 9.73, 16.2], [8.06, 11.75, 17.39], [8.06, 9.32, 18.51], [6.72, 11.35, 19.67], [6.72, 8.92, 20.81], [8.06, 10.94, 21.96], [6.72, 12.97, 23.1], [6.72, 10.54, 24.24], [8.06, 12.56, 25.42], [9.4, 8.11, 2.33], [8.06, 6.09, 3.51], [8.06, 8.51, 4.65], [9.41, 6.48, 5.79], [8.06, 4.46, 6.94], [8.06, 6.89, 8.08], [9.41, 4.87, 9.23], [9.42, 7.3, 10.38], [8.07, 5.29, 11.53], [8.07, 7.71, 12.6], [9.37, 5.6, 13.87], [8.06, 7.71, 15.15], [8.07, 5.29, 16.22], [9.42, 7.3, 17.36], [9.41, 4.87, 18.52], [8.06, 6.89, 19.66], [8.06, 4.46, 20.81], [9.41, 6.48, 21.96], [8.06, 8.51, 23.1], [8.06, 6.09, 24.24], [9.4, 8.11, 25.42], [10.75, 12.56, 2.33], [9.4, 10.54, 3.51], [9.4, 12.96, 4.64], [10.75, 10.94, 5.8], [9.41, 8.92, 6.94], [9.4, 11.35, 8.09], [10.75, 9.33, 9.26], [10.75, 11.75, 10.38], [9.41, 9.73, 11.54], [9.38, 12.17, 12.6], [10.75, 10.22, 13.88], [9.38, 12.17, 15.15], [9.41, 9.73, 16.21], [10.75, 11.75, 17.37], [10.75, 9.33, 18.49], [9.4, 11.35, 19.66], [9.41, 8.92, 20.81], [10.75, 10.94, 21.96], [9.4, 12.97, 23.1], [9.4, 10.54, 24.24], [10.75, 12.56, 25.42], [1.34, 3.25, 13.87]], "top_of_the_easiest_route_A": [[1.34, 3.24, 0.0], [2.69, 1.21, 1.27], [2.69, 1.21, 26.48], [2.69, 7.7, 0.0], [4.03, 5.67, 1.27], [4.03, 5.67, 26.48], [4.03, 12.15, 0.0], [5.38, 10.12, 1.27], [5.38, 10.12, 26.48], [5.38, 7.7, 0.0], [6.72, 5.67, 1.27], [6.72, 5.67, 26.48], [6.72, 12.15, 0.0], [8.06, 10.12, 1.27], [8.06, 10.12, 26.48], [8.06, 7.7, 0.0], [9.41, 5.67, 1.27], [9.41, 5.67, 26.48], [9.41, 12.15, 0.0], [10.75, 10.12, 1.27], [10.75, 10.12, 26.48], [2.68, 3.65, 2.33], [1.34, 1.62, 3.51], [1.34, 4.04, 4.65], [2.68, 2.02, 5.79], [1.34, -0.01, 6.94], [1.34, 2.42, 8.1], [2.68, 0.39, 9.23], [2.7, 2.81, 10.37], [1.35, 0.76, 11.54], [2.79, 1.0, 13.85], [1.39, 0.91, 16.16], [2.71, 2.88, 17.4], [2.7, 0.45, 18.52], [1.35, 2.46, 19.66], [1.35, 0.02, 20.81], [2.69, 2.04, 21.96], [1.35, 4.07, 23.1], [1.34, 1.64, 24.24], [2.69, 3.65, 25.42], [4.03, 8.1, 2.33], [2.68, 6.08, 3.51], [2.68, 8.5, 4.65], [4.02, 6.47, 5.79], [2.68, 4.44, 6.94], [2.68, 6.87, 8.08], [4.02, 4.84, 9.24], [4.02, 7.26, 10.36], [2.71, 5.23, 11.54], [2.67, 7.64, 12.6], [4.01, 5.61, 13.9], [2.7, 7.7, 15.16], [2.71, 5.35, 16.3], [4.05, 7.34, 17.4], [4.06, 4.9, 18.52], [2.69, 6.92, 19.67], [2.69, 4.48, 20.82], [4.04, 6.5, 21.96], [2.69, 8.52, 23.11], [2.69, 6.09, 24.24], [4.03, 8.11, 25.42], [5.37, 12.56, 2.33], [4.03, 10.54, 3.51], [4.03, 12.96, 4.65], [5.36, 10.93, 5.8], [4.02, 8.9, 6.94], [4.03, 11.33, 8.09], [5.36, 9.3, 9.23], [5.35, 11.73, 10.39], [4.02, 9.71, 11.55], [4.05, 12.11, 12.76], [5.4, 10.13, 13.89], [2.42, 12.22, 14.89], [4.03, 9.81, 16.18], [5.36, 11.78, 17.36], [5.38, 9.35, 18.52], [4.04, 11.37, 19.67], [4.04, 8.94, 20.82], [5.38, 10.96, 21.96], [4.04, 12.98, 23.1], [4.03, 10.55, 24.24], [5.38, 12.57, 25.42], [6.72, 8.1, 2.33], [5.37, 6.08, 3.51], [5.37, 8.5, 4.64], [6.72, 6.47, 5.8], [5.37, 4.45, 6.94], [5.36, 6.87, 8.08], [6.7, 4.84, 9.24], [6.69, 7.27, 10.36], [5.36, 5.24, 11.57], [5.35, 7.67, 12.62], [6.69, 5.64, 13.9], [5.37, 7.72, 15.15], [5.37, 5.26, 16.2], [6.72, 7.3, 17.39], [6.74, 4.87, 18.52], [5.39, 6.91, 19.67], [5.38, 4.48, 20.81], [6.73, 6.5, 21.95], [5.38, 8.52, 23.1], [5.38, 6.09, 24.24], [6.72, 8.11, 25.42], [8.06, 12.56, 2.33], [6.71, 10.54, 3.51], [6.71, 12.96, 4.65], [8.05, 10.93, 5.79], [6.71, 8.9, 6.94], [6.71, 11.33, 8.09], [8.04, 9.3, 9.23], [8.04, 11.74, 10.37], [6.69, 9.71, 11.54], [6.71, 12.14, 12.63], [8.06, 10.12, 13.9], [6.69, 12.18, 15.16], [6.7, 9.75, 16.21], [8.07, 11.76, 17.38], [8.06, 9.33, 18.51], [6.72, 11.37, 19.66], [6.72, 8.93, 20.82], [8.06, 10.96, 21.95], [6.72, 12.98, 23.1], [6.72, 10.55, 24.24], [8.06, 12.57, 25.42], [9.4, 8.1, 2.33], [8.06, 6.08, 3.51], [8.06, 8.5, 4.65], [9.4, 6.47, 5.8], [8.06, 4.44, 6.94], [8.05, 6.87, 8.08], [9.4, 4.84, 9.23], [9.38, 7.26, 10.33], [8.06, 5.26, 11.54], [7.96, 7.69, 12.63], [9.38, 5.61, 13.89], [8.05, 7.71, 15.18], [8.08, 5.29, 16.22], [9.44, 7.32, 17.36], [9.42, 4.89, 18.51], [8.07, 6.91, 19.66], [8.07, 4.48, 20.81], [9.41, 6.5, 21.95], [8.06, 8.52, 23.1], [8.06, 6.09, 24.24], [9.41, 8.11, 25.42], [10.75, 12.56, 2.33], [9.4, 10.54, 3.51], [9.4, 12.96, 4.65], [10.74, 10.93, 5.79], [9.4, 8.9, 6.94], [9.39, 11.33, 8.08], [10.75, 9.3, 9.26], [10.73, 11.72, 10.37], [9.37, 9.75, 11.52], [9.38, 12.14, 12.62], [10.75, 10.17, 13.94], [9.4, 12.19, 15.15], [9.42, 9.72, 16.2], [10.76, 11.78, 17.38], [10.74, 9.35, 18.52], [9.41, 11.37, 19.67], [9.41, 8.93, 20.81], [10.75, 10.95, 21.96], [9.41, 12.98, 23.1], [9.41, 10.55, 24.24], [10.75, 12.56, 25.42], [1.02, 3.3, 12.92]]}, "run_times": ["search for forms and paths on the learned potential PET-MAD, 20 runs (107 to 169 atoms): 2 to 1,421 s each on 8 vCPUs (AMD EPYC, Intel Xeon).", "search for forms and paths on the learned potential PET-MAD, 2 runs (167 to 169 atoms): 1,923 to 6,051 s each on 16 vCPUs (AMD EPYC).", "force constants on the learned potential PET-MAD, from which DFT's optimiser starts, 15 runs (167 to 169 atoms): 45 to 160 s each on 8 vCPUs (AMD EPYC, Intel Xeon).", "r²SCAN relaxations of forms, paths and saddles in the DFT code, 18 runs (167 to 169 atoms): 13 to 100 s each on one H100.", "r²SCAN single point, with a search for lower electronic states, in the DFT code, 18 runs (107 to 169 atoms): 34 to 92 s each on one H100.", "PBEsol stresses of the perfect crystal, for its lattice, in the DFT code (1 atoms): 6 s on 16 vCPUs (AMD EPYC).", "PBEsol single point, with a search for lower electronic states, in the DFT code, 8 runs (167 to 169 atoms): 30 to 37 s each on one H100.", "RPBE stresses of the perfect crystal, for its lattice, in the DFT code (1 atoms): 5 s on 16 vCPUs (AMD EPYC).", "RPBE single point, with a search for lower electronic states, in the DFT code, 7 runs (167 to 169 atoms): 35 to 45 s each on one H100.", "r²SCAN single point, with a search for lower electronic states, in the DFT code, 2 runs (108 to 168 atoms): 39 to 84 s each on one H200.", "RPBE single point, with a search for lower electronic states, in the DFT code (168 atoms): 39 s on one H200.", "r²SCAN relaxations of forms, paths and saddles in the DFT code, 5 runs (107 to 108 atoms): 340 to 1,053 s each on 8 vCPUs (AMD EPYC 9755).", "PBEsol single point, with a search for lower electronic states, in the DFT code, 4 runs (107 to 108 atoms): 139 to 431 s each on 8 vCPUs (AMD EPYC, AMD EPYC 9755).", "RPBE single point, with a search for lower electronic states, in the DFT code, 4 runs (107 to 108 atoms): 259 to 418 s each on 8 vCPUs (AMD EPYC, AMD EPYC 9755)."]}